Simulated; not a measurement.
{"material": "P6/mmm NdGa₂(10-12) on Pm-3m SrZrO₃(100)", "family": "metals on semiconductors and insulators", "design": {"substrate": "SrZrO3 Pm-3m", "film": "NdGa2", "fit": 1}, "method": "One abrupt interface between two stoichiometric slabs in vacuum, at 0 K, with the film strained to the substrate. Indices are on the axes of each space group's standard setting. Each crystal was relaxed beforehand in r²SCAN+rVV10 in VASP. The learned potential PET-MAD ranked its faces and endings, and with D3 chose the arrangement, and but for magnetic metals and some other magnets set the film's thinning and inner displacements and each slab's far face, which DFT holds as they are. r²SCAN+rVV10 in our DFT code (PAW, 480 eV, dipole correction) relaxed up to 6 Å on each side of the interface, and the same atoms of each slab alone, for up to three pairs of endings. The values are those of the pair with the highest work of separation less the cost of its two cuts, which is the potential's less what the bare slabs gain in DFT. Band edges are those of the unstrained bulk crystals in HSE06, plus any spin–orbit shift from r²SCAN in VASP, lined up by the atoms' potentials in each slab's middle, and followed to the interface along any field there.", "check_against_measurements": {"summary": "The barriers were compared with published measurements on 249 pairs, whatever face was measured and with a pair's two barriers related by its measured gap, and were 0.45 eV off for electrons and 0.53 for holes (root mean square), with the largest misses on wide gaps. Their differences between two substrates under one metal beat predicting none, though for electrons only narrowly without the gaps of over 5 eV, but those between two metals on one substrate didn't: they were 0.44 eV off against 0.38, though 70% of those measured at 0.2 eV or more had the right sign. The works were compared with those of 62 pairs, mostly from liquid drops on ceramics or glass and then raised by 28% (the median by which the solid metals' calculated surface energies exceed their liquids' measured surface tensions), and were 0.76 J/m² too high on average, most of all on nitrides, SiC and diamond, and their differences were worse than predicting none (1.04 against 0.54 J/m²). The dipole is unchecked. Where two metals' barriers were calculated to differ by 0.65 eV or more, the measured difference was typically a third of that, so a ranking of metals is the calculation's, and may not hold in real contacts. The 25 electron barriers that were calculated at 0.6 eV or less, with 1.5 eV or more for holes, were 0.5 eV too low on average. About a fifth of the library was added after this comparison: most of its magnets, ordered alloys and semimetals, every crystal of over 24 atoms, and those with Pr, Nd or a noble gas. Eleven electron barriers with those metals, seven of them Cr's, were then 0.77 eV off, or 0.43 without Cr on BN, which was 2.2 eV too low. Three more were stopped unfinished.", "properties": {"electron barrier": {"bar": "missed, with an error in a change of substrate of 0.63 eV, against a bar of 0.40 and 1.31 for predicting no change", "least_change_taken_as_resolved": "0.65 eV"}, "hole barrier": {"bar": "missed, with an error in a change of substrate of 0.80 eV, against a bar of 0.40 and 1.71 for predicting no change", "least_change_taken_as_resolved": "0.8 eV"}}, "failed": {"a barrier's change between two metals on one substrate": "an error of 0.44 eV, against a bar of 0.40 and 0.38 for predicting no change", "work of separation": "an error in a change of 1.04 J/m², against a bar of 0.45 and 0.54 for predicting no change"}}, "known_limit": "Against measurements of liquid metals on crystals with a gap, this method's works of separation did worse than predicting no change. They are those of ideal, clean faces, and can be many times the measured ones, above all on diamond, SiC and nitrides.", "warnings": ["The 4f electrons of Nd are held in the core, as for a trivalent atom, by pslibrary's PAW files with an added f projector that was set by agreement with VASP.", "Nothing tests how far the two crystals would react in time, or whether this interface could be grown. Other faces, endings or oxygen contents can give very different values."], "substrate": {"formula": "SrZrO3", "space_group": "Pm-3m", "lattice_lengths_A": [4.14, 4.14, 4.14], "face": "(100)", "cells_in_the_ending": 1, "outer_planes_before_relaxing": "ZrO₂, SrO at 2.1 Å", "on_the_relaxed_bare_face": "each element's outermost atom lies at a depth of 0.0 Å for O, 0.4 Å for Zr and 2.2 Å for Sr", "hse06_gap_eV": 4.85, "r2scan_rvv10_gap_without_spin_orbit_coupling_eV": 3.9, "spin_orbit_coupling_included": true, "bare_ionisation_energy_eV": 6.03, "bare_electron_affinity_eV": 1.18}, "film": {"formula": "NdGa2", "space_group": "P6/mmm", "lattice_lengths_A": [4.232, 4.232, 4.293], "face": "(10-12)", "cells_in_the_ending": 1, "outer_planes_before_relaxing": "Nd, Ga at 0.6 Å, Ga at 1.2 Å, Nd at 1.9 Å", "on_the_relaxed_bare_face": "each element's outermost atom lies at a depth of 0.0 Å for Nd and 0.5 Å for Ga", "note": "The lattice lengths are the unstrained crystal's, and the bare levels the strained film's.", "bare_work_function_eV": 2.83}, "fit": "1 cell of NdGa₂(10-12) on 2 of SrZrO₃(100), with [1-210] along [010], in 34.3 Å² and 71 atoms; the film is strained by −2.2% and −2.5% in the plane and +2.2% along its normal", "values": {"electron_barrier_eV": 0.96, "hole_barrier_eV": 3.89, "work_of_separation_J_per_m2": 2.0, "shortest_distance_across_A": 2.5, "interface_dipole_eV": 0.68}, "standard_errors": {}, "definitions": {"electron_barrier_eV": "The substrate's conduction edge less the Fermi level.", "hole_barrier_eV": "The Fermi level less the substrate's valence edge.", "work_of_separation_J_per_m2": "The energy to part the interface into two relaxed slabs, with the film still strained.", "shortest_distance_across_A": "The shortest distance between an atom of the substrate and one of the film.", "interface_dipole_eV": "How far joining raises the film's levels against the substrate's, from where a common vacuum level puts them."}, "search": ["the learned potential PET-MAD, with D3's dispersion, relaxed 32 placings of 4 pairs of endings, and has a work of separation of 2.01 J/m² for this one", "SrZrO₃ ends, before relaxing and in one cell of its face, in ZrO₂, SrO at 2.1 Å", "NdGa₂ ends, before relaxing and in one cell of its face, in Nd, Ga at 0.6 Å, Ga at 1.2 Å, Nd at 1.9 Å", "the potential has no spin, and was given La in place of Nd"], "other_endings": ["in the same DFT with NdGa₂ ending in Ga, Ga at 0.6 Å, Nd at 1.2 Å, Ga at 1.9 Å, which ranks 0.44 J/m² behind: electron barrier 0.88 eV, hole barrier 3.97 eV, dipole +2.35 eV and work of separation 1.51 J/m², with a bare work function of 4.40 eV for NdGa₂ and Nd–O nearest across (its joined cell's furthest atom, of Ga, moved 1.58 Å; less sure, for a rearranged joined cell)", "in the same DFT with SrZrO₃ ending in SrO, ZrO₂ at 2.1 Å, which ranks 0.56 J/m² behind: electron barrier 0.66 eV, hole barrier 4.19 eV, dipole +1.72 eV and work of separation 1.44 J/m², with a bare ionisation energy of 5.30 eV for SrZrO₃ and Nd–O nearest across (its joined cell's furthest atom, of O, moved 0.52 Å)"], "bonding": "shortest distance across 2.50 Å (Nd–O, the film's atom first); contacts within 1.17 times their covalent radii and 0.7 Å of both atoms' shortest: Nd–O 11.7 per nm² at 2.50–2.59 Å, Ga–Zr 2.9 per nm² at 2.95 Å, Nd–Zr 2.9 per nm² at 4.06 Å", "structure": {"cell_A": [[4.14, 0.0, 0.0], [0.0, 8.28, 0.0], [0.0, 0.0, 46.08]], "symbols": "Sr O Zr O O Sr O Zr O O Sr O Zr O O Sr O Zr O O Sr O Zr O O Sr O Zr O O Sr O Zr O O Sr O Zr O O Sr O Zr O O Sr O Zr O O Ga Ga Nd Ga Ga Nd Ga Ga Nd Ga Ga Nd Ga Ga Nd Ga Ga Nd Ga Ga Nd", "substrate_atoms": 50, "positions_from_the_learned_potential_A": [[0.01, 0.01, 6.86], [2.05, 2.05, 6.55], [2.07, 2.07, 8.58], [4.14, 2.06, 8.63], [2.07, 8.28, 8.63], [4.14, 8.28, 10.77], [2.07, 2.07, 10.71], [2.07, 2.07, 12.76], [0.0, 2.07, 12.76], [2.07, 0.0, 12.76], [0.0, 0.0, 14.83], [2.07, 2.07, 14.83], [2.07, 2.07, 16.9], [0.0, 2.07, 16.9], [2.07, 0.0, 16.9], [0.0, 0.0, 18.97], [2.07, 2.07, 18.97], [2.07, 2.05, 21.02], [4.14, 2.17, 21.08], [2.06, 0.0, 20.81], [0.0, 8.22, 23.1], [2.07, 1.64, 23.1], [2.07, 2.12, 25.02], [0.0, 1.78, 25.05], [2.07, 8.27, 25.53], [0.01, 4.15, 6.86], [2.05, 6.19, 6.55], [2.07, 6.21, 8.58], [4.14, 6.2, 8.63], [2.07, 4.14, 8.63], [4.14, 4.14, 10.77], [2.07, 6.21, 10.71], [2.07, 6.21, 12.76], [0.0, 6.21, 12.76], [2.07, 4.14, 12.76], [0.0, 4.14, 14.83], [2.07, 6.21, 14.83], [2.07, 6.21, 16.9], [0.0, 6.21, 16.9], [2.07, 4.14, 16.9], [0.0, 4.14, 18.97], [2.07, 6.21, 18.97], [2.07, 6.24, 21.03], [4.14, 6.14, 21.06], [2.07, 4.14, 21.23], [4.13, 4.22, 22.9], [2.07, 6.54, 23.11], [2.07, 6.05, 25.15], [0.0, 6.4, 24.98], [2.07, 4.1, 24.5], [2.08, 8.19, 39.53], [0.01, 7.03, 38.98], [0.01, 1.84, 38.72], [0.01, 4.88, 37.86], [2.08, 3.82, 37.21], [2.08, 6.82, 36.59], [2.08, 1.6, 36.28], [0.01, 0.69, 35.4], [0.02, 3.75, 34.73], [0.01, 6.93, 34.06], [2.08, 5.9, 33.43], [2.08, 0.73, 32.8], [2.07, 3.82, 32.23], [0.0, 2.86, 31.47], [0.01, 5.98, 30.82], [0.0, 0.76, 30.26], [2.07, 8.08, 29.46], [2.08, 2.92, 29.04], [2.07, 5.98, 28.18], [0.0, 4.74, 27.67], [0.0, 8.2, 26.89]], "relaxed_positions_A": [[0.01, 0.01, 6.86], [2.05, 2.05, 6.55], [2.07, 2.07, 8.58], [4.14, 2.06, 8.63], [2.07, 8.28, 8.63], [4.14, 8.28, 10.77], [2.07, 2.07, 10.71], [2.07, 2.07, 12.76], [0.0, 2.07, 12.76], [2.07, 0.0, 12.76], [0.0, 0.0, 14.83], [2.07, 2.07, 14.83], [2.07, 2.07, 16.9], [0.0, 2.07, 16.9], [2.07, 0.0, 16.9], [0.0, 0.0, 18.97], [2.07, 2.07, 18.97], [2.07, 2.05, 21.04], [4.14, 2.17, 21.06], [2.07, 0.0, 20.8], [0.0, 8.22, 23.14], [2.07, 1.65, 23.1], [2.07, 2.11, 25.06], [0.0, 1.76, 25.09], [2.07, 8.25, 25.47], [0.01, 4.15, 6.86], [2.05, 6.19, 6.55], [2.07, 6.21, 8.58], [4.14, 6.2, 8.63], [2.07, 4.14, 8.63], [4.14, 4.14, 10.77], [2.07, 6.21, 10.71], [2.07, 6.21, 12.76], [0.0, 6.21, 12.76], [2.07, 4.14, 12.76], [0.0, 4.14, 14.83], [2.07, 6.21, 14.83], [2.07, 6.21, 16.9], [0.0, 6.21, 16.9], [2.07, 4.14, 16.9], [0.0, 4.14, 18.97], [2.07, 6.21, 18.97], [2.07, 6.25, 21.04], [4.14, 6.14, 21.04], [2.07, 4.14, 21.21], [4.14, 4.24, 22.94], [2.07, 6.52, 23.1], [2.07, 6.07, 25.17], [0.0, 6.41, 24.99], [2.07, 4.09, 24.53], [2.07, 8.27, 39.34], [0.0, 7.11, 38.79], [0.0, 1.92, 38.54], [-0.0, 4.96, 37.68], [2.07, 3.9, 37.02], [2.08, 6.9, 36.4], [2.07, 1.69, 36.09], [-0.0, 0.77, 35.22], [0.01, 3.83, 34.54], [-0.0, 7.01, 33.88], [2.07, 5.98, 33.24], [2.07, 0.81, 32.61], [2.07, 3.89, 32.09], [0.0, 2.9, 31.36], [0.0, 5.99, 30.73], [0.0, 0.78, 30.17], [2.07, 8.14, 29.33], [2.07, 2.97, 29.03], [2.07, 6.0, 28.12], [0.0, 4.66, 27.7], [0.0, 8.21, 26.86]], "largest_force_eV_per_A": 0.027}, "run_times": ["structure search with the learned potential PET-MAD and D3 (71 atoms): 207 s on 16 vCPUs (Intel Xeon).", "r²SCAN+rVV10 potentials and edges of a bulk crystal in our DFT code (5 atoms): 4 s on 16 vCPUs (AMD EPYC).", "HSE06 band edges of a bulk crystal in our DFT code (5 atoms): 7 s on 16 vCPUs (AMD EPYC).", "r²SCAN+rVV10 relaxation of a slab in our DFT code, 6 runs (21 to 71 atoms): 30 to 246 s each on 16 vCPUs (AMD EPYC, Intel Xeon).", "r²SCAN+rVV10 single point of a slab in our DFT code, 7 runs (21 to 71 atoms): 26 to 290 s each on 16 vCPUs (AMD EPYC, Intel Xeon).", "r²SCAN+rVV10 relaxation of a slab in our DFT code (71 atoms): 331 s on 16 vCPUs (AMD EPYC)."]}